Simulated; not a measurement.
{"subject": "Diffusion of O as an interstitial along the Σ5 (310)[001] symmetric tilt boundary of NiSi2 (fluorite)", "series": ["Interstitials diffusing along the Σ5 (310)[001] symmetric tilt boundary of NiSi2 (fluorite), in which the moving element changes", "Diffusion of O as an interstitial along grain boundaries of NiSi2 (fluorite), in which the boundary changes"], "method": "Plane-wave PAW r²SCAN, at a cutoff of 540 eV, with no spin–orbit coupling, zero-point energy, tunnelling or entropy. The periodic cell has 168 sites and one defect, 10.1 Å from its images. Its size is fixed, as are the atoms at its second boundary, 12.3 Å away. The perfect crystal's cell has 96 sites, and meshes that are about as dense. A learned potential proposed the defect's forms and the hops between them, some of several atoms at once, within about 4.5 Å of the boundary. An optimiser of ours then relaxed on r²SCAN's forces the forms that might be lowest, and the forms and saddles of the lowest routes, aiming at 0.03 eV/Å, on 4 k-points and with a Gaussian smearing of 0.25 eV. Those runs had no spin. For some lesser hop it found only a path that stays under the route's top, and no saddle. Hops in which atoms pass from site to site in a ring round the cell, or that take an antisite about half its width from the rest of the defect, were left out. Each relaxed hop was traced from end to end, in steps that move no atom by more than about 1 Å, so a short one may have no points but its ends and its top. No frequencies were calculated. Each energy is a single point on 28 k-points, with a search for lower electronic states, extrapolated from a smearing of 0.15 eV. There the program solves a few k-points and interpolates to the rest, and the search's trials take a coarser mesh. The other methods are such single points on r²SCAN's deciding structures, on 28 k-points, scaled to their own volume of NiSi2: PBEsol (510 eV, lengths × 1.0007) and RPBE (510 eV, lengths × 1.0174). Lengths, charges and moments are r²SCAN's. A route is a chain of hops that carries O on without end, at least partly along the named direction, and its migration barrier is its highest point over that defect's lowest form. Each migration barrier counts from the lowest state in its own cell, so where the boundary binds the mover it can have a higher one than the crystal and still carry more.", "known_errors": "In random cases without a gap, a second search, twice as hard and on another potential, changed the easiest direction's value by 0.03 eV on average (2% of the mean value), and by over 0.1 eV in 4 of 32, and the other direction's by 0.02 eV on average (1% of the mean value), and by over 0.1 eV in 3 of 32. In tests, mostly of metals' grain boundaries, a new search in a cell of about twice the area changed the easiest direction's value by 0.15 eV on average (8% of the mean value), and by over 0.1 eV in 7 of 12, and the other direction's by 0.13 eV on average (6% of the mean value), and by over 0.1 eV in 3 of 11. One ordered boundary or interface at 0 K isn't a real one, which is more disordered and has many routes. ", "lab_check": "Too few measurements could be compared to pass or fail our migration barriers in conducting compounds. The mean error of r²SCAN was 1.56 eV for 3 loosely measured activation energies of guests in films of TiN (205% of their size, with all of ours too high). Such measurements disagree widely, and a film may have open gaps between its grains.", "clean_boundary": {"method": "r²SCAN", "crystal": "fluorite", "sigma": 5, "disorientation_deg": 36.87, "energy_J_m2": 0.841, "excess_volume_A": 0.36, "roomiest_hole_radius_A": 2.58, "roomiest_hole_radius_in_the_bulk_A": 2.33, "repeat_in_coincidence_cells": 1, "found_by": "A search of 4,698 trials on interatomic potentials, ranked by the learned PET-MAD, varied the grains' slide, the boundary's number of atoms and its repeat, at the crystal's composition. r²SCAN relaxed the lowest candidates, and this is the lowest of those that ended soundly, or the simplest that ties with it."}, "in_the_perfect_crystal": [{"defect": "O as an interstitial", "searched": {"PET-MAD": {"starts": 23, "forms": 2, "paths": 24}, "r²SCAN": {"forms": 1, "paths": 3}}, "forms": [{"form": "A", "O": {"neighbours_A": {"Si": [1.67, 1.67], "Ni": [1.9]}, "next_atom_beyond_those_A": 2.6, "Voronoi_volume_A3": 11.4, "Bader_charge_e": -1.66}, "over_the_lowest_form_eV": {"r²SCAN": 0.0}}], "main_hops": [{"hop": 1, "between_forms": ["A", "A"], "atoms_that_move_A": [["Si", 0.81], ["Si", 0.81]], "Si_at_the_top": {"neighbours_A": {"O": [1.63]}, "next_atom_beyond_those_A": 2.22, "Voronoi_volume_A3": 11.8, "Bader_charge_e": 1.18}, "top_over_its_two_ends_eV": {"r²SCAN": [0.53, 0.53]}, "top_over_the_lowest_form_eV": {"r²SCAN": 0.53}}, {"hop": 2, "between_forms": ["A", "A"], "atoms_that_move_A": [["O", 1.56]], "O_at_the_top": {"neighbours_A": {"Si": [1.69, 1.96, 1.97], "Ni": [1.99]}, "next_atom_beyond_those_A": 2.67, "Voronoi_volume_A3": 10.3, "Bader_charge_e": -1.67}, "top_over_its_two_ends_eV": {"r²SCAN": [0.96, 0.96]}, "top_over_the_lowest_form_eV": {"r²SCAN": 0.96}}], "lowest_route_in_any_direction": {"hops_in_a_repeat": 5, "repeat_A": 3.8, "highest_hop": 2, "migration_barrier_eV": {"r²SCAN": 0.96, "PBEsol": 0.74, "RPBE": 0.84}}}], "at_the_boundary": [{"defect": "O as an interstitial", "searched": {"PET-MAD": {"starts": 158, "forms": 113, "paths": 792}, "r²SCAN": {"forms": 34, "paths": 36, "further_tops_looked_at": 86}}, "forms": [{"form": "A", "O": {"height_A": 1.92, "neighbours_A": {"Si": [1.71, 1.71], "Ni": [2.01]}, "next_atom_beyond_those_A": 2.88, "Voronoi_volume_A3": 14.2, "Bader_charge_e": -1.65}, "over_the_lowest_form_eV": {"r²SCAN": 0.0}}, {"form": "B", "O": {"height_A": 0.85, "neighbours_A": {"Si": [1.72, 1.73, 1.76]}, "next_atom_beyond_those_A": 2.82, "Voronoi_volume_A3": 13.1, "Bader_charge_e": -1.8}, "over_the_lowest_form_eV": {"r²SCAN": 0.06}}, {"form": "C", "O": {"height_A": 1.18, "neighbours_A": {"Si": [1.73, 1.75, 1.75]}, "next_atom_beyond_those_A": 2.75, "Voronoi_volume_A3": 12.2, "Bader_charge_e": -1.8}, "over_the_lowest_form_eV": {"r²SCAN": 0.26}}, {"form": "D", "O": {"height_A": 0.91, "neighbours_A": {"Si": [1.75, 1.76, 1.8]}, "next_atom_beyond_those_A": 2.86, "Voronoi_volume_A3": 11.9, "Bader_charge_e": -1.79}, "over_the_lowest_form_eV": {"r²SCAN": 0.48}}, {"form": "E", "O": {"height_A": 0.74, "neighbours_A": {"Si": [1.7, 1.71], "Ni": [2.19]}, "next_atom_beyond_those_A": 2.93, "Voronoi_volume_A3": 13.5, "Bader_charge_e": -1.67}, "over_the_lowest_form_eV": {"r²SCAN": 0.6}}, {"form": "F", "O": {"height_A": 1.08, "neighbours_A": {"Si": [1.69, 1.7]}, "next_atom_beyond_those_A": 2.62, "Voronoi_volume_A3": 12.5, "Bader_charge_e": -1.66}, "atoms_between_sites": ["O", "Si"], "host_atoms_well_off_their_sites": 1, "over_the_lowest_form_eV": {"r²SCAN": 0.77}}, {"form": "G", "O": {"height_A": 0.13, "neighbours_A": {"Si": [1.64, 1.65]}, "next_atom_beyond_those_A": 2.57, "Voronoi_volume_A3": 13.8, "Bader_charge_e": -1.7}, "over_the_lowest_form_eV": {"r²SCAN": 0.84}}, {"form": "H", "O": {"height_A": 0.27, "neighbours_A": {"Si": [1.72, 1.79, 1.83]}, "next_atom_beyond_those_A": 2.65, "Voronoi_volume_A3": 12.9, "Bader_charge_e": -1.75}, "atoms_between_sites": ["Ni", "O"], "host_atoms_well_off_their_sites": 1, "over_the_lowest_form_eV": {"r²SCAN": 0.95}}, {"form": "I", "O": {"height_A": 1.07, "neighbours_A": {"Si": [1.65, 1.67], "Ni": [1.99]}, "next_atom_beyond_those_A": 2.62, "Voronoi_volume_A3": 12.4, "Bader_charge_e": -1.7}, "over_the_lowest_form_eV": {"r²SCAN": 0.95}}, {"form": "J", "O": {"height_A": 0.47, "neighbours_A": {"Si": [1.64, 1.67], "Ni": [1.98]}, "next_atom_beyond_those_A": 2.84, "Voronoi_volume_A3": 13.4, "Bader_charge_e": -1.7}, "atoms_between_sites": ["Ni", "O", "Si"], "host_atoms_well_off_their_sites": 2, "over_the_lowest_form_eV": {"r²SCAN": 1.02}}, {"form": "K", "O": {"height_A": 0.73, "neighbours_A": {"Si": [1.64, 1.67]}, "next_atom_beyond_those_A": 2.13, "Voronoi_volume_A3": 12.0, "Bader_charge_e": -1.69}, "over_the_lowest_form_eV": {"r²SCAN": 1.35}}, {"form": "L", "O": {"height_A": 0.89, "neighbours_A": {"Si": [1.69, 1.75], "Ni": [2.02]}, "next_atom_beyond_those_A": 2.8, "Voronoi_volume_A3": 13.3, "Bader_charge_e": -1.62}, "over_the_lowest_form_eV": {"r²SCAN": 1.39}}, {"form": "M", "O": {"height_A": 0.09, "neighbours_A": {"Si": [1.66, 1.75], "Ni": [1.95]}, "next_atom_beyond_those_A": 2.6, "Voronoi_volume_A3": 12.2, "Bader_charge_e": -1.64}, "over_the_lowest_form_eV": {"r²SCAN": 1.64}}], "main_hops": [{"hop": 1, "between_forms": ["F", "A"], "atoms_that_move_A": [["O", 1.75], ["Si", 0.97]], "O_at_the_top": {"height_A": 1.57, "neighbours_A": {"Si": [1.82, 1.83, 2.11], "Ni": [2.34]}, "next_atom_beyond_those_A": 2.91, "Voronoi_volume_A3": 12.4, "Bader_charge_e": -1.65}, "top_over_its_two_ends_eV": {"r²SCAN": [0.6, 1.37]}, "top_over_the_lowest_form_eV": {"r²SCAN": 1.37}}, {"hop": 2, "between_forms": ["C", "H"], "atoms_that_move_A": [["O", 1.58], ["Ni", 1.09]], "O_at_the_top": {"height_A": 0.75, "neighbours_A": {"Si": [1.65, 1.69]}, "next_atom_beyond_those_A": 2.41, "Voronoi_volume_A3": 12.4, "Bader_charge_e": -1.7}, "top_over_its_two_ends_eV": {"r²SCAN": [1.22, 0.53]}, "top_over_the_lowest_form_eV": {"r²SCAN": 1.48}}, {"hop": 3, "between_forms": ["G", "A"], "atoms_that_move_A": [["O", 2.59]], "O_at_the_top": {"height_A": 0.81, "neighbours_A": {"Si": [1.8, 1.81, 2.03], "Ni": [2.19]}, "next_atom_beyond_those_A": 2.68, "Voronoi_volume_A3": 13.3, "Bader_charge_e": -1.65}, "top_over_its_two_ends_eV": {"r²SCAN": [0.71, 1.55]}, "top_over_the_lowest_form_eV": {"r²SCAN": 1.55}}, {"hop": 4, "between_forms": ["H", "E"], "atoms_that_move_A": [["O", 1.83], ["Ni", 0.98]], "O_at_the_top": {"height_A": 0.22, "neighbours_A": {"Si": [1.73, 1.95, 2.14], "Ni": [2.18]}, "next_atom_beyond_those_A": 2.84, "Voronoi_volume_A3": 13.0, "Bader_charge_e": -1.6}, "top_over_its_two_ends_eV": {"r²SCAN": [0.64, 1.0]}, "top_over_the_lowest_form_eV": {"r²SCAN": 1.59}}, {"hop": 5, "between_forms": ["K", "D"], "atoms_that_move_A": [["O", 1.36], ["Si", 1.24]], "O_at_the_top": {"height_A": 0.99, "neighbours_A": {"Si": [1.64, 1.67]}, "next_atom_beyond_those_A": 2.45, "Voronoi_volume_A3": 12.0, "Bader_charge_e": -1.7}, "top_over_its_two_ends_eV": {"r²SCAN": [0.4, 1.26]}, "top_over_the_lowest_form_eV": {"r²SCAN": 1.74}}, {"hop": 6, "between_forms": ["J", "M"], "atoms_that_move_A": [["O", 1.39], ["Ni", 0.95], ["Si", 0.87]], "O_at_the_top": {"height_A": 0.53, "neighbours_A": {"Si": [1.71, 1.91, 1.98], "Ni": [2.07]}, "next_atom_beyond_those_A": 2.82, "Voronoi_volume_A3": 11.4, "Bader_charge_e": -1.69}, "top_over_its_two_ends_eV": {"r²SCAN": [0.84, 0.22]}, "top_over_the_lowest_form_eV": {"r²SCAN": 1.86}}, {"hop": 7, "between_forms": ["I", "L"], "atoms_that_move_A": [["O", 1.96]], "O_at_the_top": {"height_A": 0.7, "neighbours_A": {"Si": [1.64, 1.76], "Ni": [1.97]}, "next_atom_beyond_those_A": 2.4, "Voronoi_volume_A3": 13.1, "Bader_charge_e": -1.65}, "top_over_its_two_ends_eV": {"r²SCAN": [0.91, 0.47]}, "top_over_the_lowest_form_eV": {"r²SCAN": 1.86}}, {"hop": 8, "between_forms": ["K", "M"], "atoms_that_move_A": [["O", 1.16]], "O_at_the_top": {"height_A": 0.26, "neighbours_A": {"Si": [1.73, 1.78, 2.09], "Ni": [2.02]}, "next_atom_beyond_those_A": 2.79, "Voronoi_volume_A3": 11.6, "Bader_charge_e": -1.68}, "top_over_its_two_ends_eV": {"r²SCAN": [0.58, 0.29]}, "top_over_the_lowest_form_eV": {"r²SCAN": 1.92}}], "lowest_route_along_[001]": {"hops_in_a_repeat": 8, "repeat_A": {"[001]": 5.39, "[1-30]": 0.0}, "highest_hop": 4, "migration_barrier_eV": {"r²SCAN": 1.59, "PBEsol": 1.22, "RPBE": 1.33}}, "lowest_route_along_[1-30]": {"hops_in_a_repeat": 12, "repeat_A": {"[001]": 5.39, "[1-30]": 8.52}, "highest_hop": 8, "migration_barrier_eV": {"r²SCAN": 1.92, "PBEsol": 1.68, "RPBE": 1.67}}}], "result": {"in the perfect crystal": {"migration_barrier_eV": {"r²SCAN": 0.96, "PBEsol": 0.74, "RPBE": 0.84}}, "along [001]": {"migration_barrier_eV": {"r²SCAN": 1.59, "PBEsol": 1.22, "RPBE": 1.33}}, "along [1-30]": {"migration_barrier_eV": {"r²SCAN": 1.92, "PBEsol": 1.68, "RPBE": 1.67}}, "segregation_energy_eV_negative_if_bound": {"r²SCAN": -1.72, "PBEsol": -1.59, "RPBE": -1.54}, "easiest_top_over_the_lowest_state_in_the_perfect_crystal_eV": {"r²SCAN": -0.13, "PBEsol": -0.36, "RPBE": -0.21}, "easiest_direction_less_the_perfect_crystal_eV": {"r²SCAN": 0.63, "PBEsol": 0.48, "RPBE": 0.5}, "agreement": "The methods agree on the sign. In r²SCAN, PBEsol and RPBE the migration barrier is higher along the boundary. They span 0.15 eV, or 24% of the largest.", "with_the_segregation_energy_counted": {"about": "That difference plus the segregation energy is the change in the activation energy of the flux that this defect carries, while it's dilute and in equilibrium with the perfect crystal. A strongly bound one soon fills its sites, and then gains less. Another defect may carry more.", "easiest_direction_less_the_perfect_crystal_eV": {"r²SCAN": -1.09, "PBEsol": -1.11, "RPBE": -1.05}, "agreement": "The methods agree on the sign. In r²SCAN, PBEsol and RPBE that flux has a lower activation energy along the boundary. They span 0.06 eV, or 5% of the largest."}, "log10_rates": {"about": "The common logarithm of (kT/h) exp(−E/kT), per second, with that migration barrier as E. The prefactor is assumed, and entropies and correlation are left out, so it may be off by a few powers of ten. It's for a defect that is already there.", "at_100_C": {"easiest direction": {"r²SCAN": -8.6, "PBEsol": -3.6, "RPBE": -5.1, "spread": 5.0}, "perfect crystal": {"r²SCAN": -0.1, "PBEsol": 2.9, "RPBE": 1.5, "spread": 3.0}}, "at_400_C": {"easiest direction": {"r²SCAN": 1.2, "PBEsol": 4.0, "RPBE": 3.2, "spread": 2.8}, "perfect crystal": {"r²SCAN": 6.0, "PBEsol": 7.6, "RPBE": 6.9, "spread": 1.6}}}}, "structures": {"of": "O as an interstitial, at the boundary, relaxed in r²SCAN", "cell_A": [[5.3861, 8.5162, 0.0], [-5.3861, 8.5162, 0.0], [0.0, 0.0, 24.5604]], "boundary_at_z_A": 12.28, "symbols": "Ni Si Si Ni Ni Si Si Si Si Ni Si Ni Si Ni Si Si Ni Ni Si Si Si Si Ni Si Ni Si Si Si Si Si Ni Ni Si Si Ni Si Si Si Si Ni Si Si Ni Ni Si Si Si Si Ni Si Si Ni Ni Si Si Ni Si Si Si Si Ni Si Ni Si Ni Si Si Ni Si Si Si Si Ni Ni Si Si Ni Si Si Si Si Ni Si Si Ni Ni Si Si Si Si Ni Si Si Ni Ni Si Si Si Si Si Si Ni Ni Si Si Ni Si Si Si Si Ni Si Si Ni Ni Si Si Si Si Ni Si Si Ni Ni Si Si Ni Si Si Si Si Ni Si Ni Si Ni Si Si Ni Si Si Si Si Ni Ni Si Si Ni Si Si Si Si Ni Si Si Ni Ni Si Si Si Si Ni Si Si Ni Ni Si Si O", "lowest_form_A": [[2.83, 5.17, 0.98], [1.49, 0.48, 1.1], [3.96, 0.62, 1.16], [0.07, 2.16, 1.95], [5.24, 6.17, 22.59], [1.39, 1.93, 22.72], [4.0, 2.03, 22.74], [3.91, 4.52, 23.6], [1.41, 4.79, 23.68], [2.83, 0.36, 23.68], [4.14, 7.03, 24.36], [1.24, 7.05, 24.38], [0.13, 2.95, 24.47], [2.83, 13.69, 0.98], [1.49, 9.0, 1.1], [3.96, 9.14, 1.16], [0.07, 10.68, 1.95], [5.24, 14.68, 22.59], [1.39, 10.44, 22.72], [4.0, 10.54, 22.74], [3.91, 13.04, 23.6], [1.41, 13.3, 23.68], [2.83, 8.87, 23.68], [4.14, 15.54, 24.36], [1.24, 15.56, 24.38], [0.13, 11.46, 24.47], [1.43, 6.64, 2.02], [4.09, 6.66, 2.13], [4.09, 3.98, 2.62], [1.47, 3.99, 2.63], [2.78, 8.3, 3.02], [0.08, 5.7, 3.64], [1.41, 1.48, 3.68], [4.14, 1.49, 3.71], [2.77, 3.19, 4.49], [1.4, 7.4, 4.57], [4.14, 7.41, 4.61], [1.43, 4.85, 5.3], [4.11, 4.85, 5.3], [0.1, 0.59, 5.42], [4.11, 2.29, 6.19], [1.46, 2.29, 6.19], [2.76, 6.53, 6.24], [0.07, 3.99, 6.97], [4.13, 8.22, 7.09], [1.41, 8.22, 7.09], [4.12, 5.64, 7.88], [1.4, 5.66, 7.88], [2.8, 1.39, 7.91], [1.43, 3.1, 8.65], [4.14, 3.12, 8.69], [0.04, 7.34, 8.76], [2.77, 4.78, 9.51], [1.43, 0.51, 9.58], [4.09, 0.55, 9.78], [0.08, 2.27, 10.23], [3.99, 6.52, 10.43], [1.39, 6.44, 10.44], [1.41, 3.91, 11.17], [4.01, 3.66, 11.29], [2.57, 8.1, 11.39], [1.17, 1.39, 12.0], [4.24, 1.35, 12.04], [5.24, 5.51, 12.2], [2.52, 3.01, 12.89], [3.91, 8.02, 13.38], [1.44, 7.88, 13.45], [5.34, 6.36, 14.24], [3.96, 1.79, 14.24], [1.31, 1.77, 14.36], [1.22, 4.7, 15.16], [4.03, 4.71, 15.16], [2.63, 0.18, 15.31], [5.24, 2.85, 15.86], [3.99, 7.08, 16.0], [1.26, 7.07, 16.03], [2.63, 5.42, 16.94], [3.98, 1.12, 16.85], [1.28, 1.1, 16.89], [3.95, 3.67, 17.62], [1.3, 3.66, 17.63], [5.31, 7.93, 17.71], [1.27, 6.27, 18.57], [3.95, 6.27, 18.58], [2.64, 1.98, 18.55], [5.32, 4.51, 19.27], [1.28, 0.27, 19.39], [3.96, 0.27, 19.39], [1.27, 2.85, 20.2], [3.99, 2.84, 20.2], [2.58, 7.13, 20.27], [3.94, 5.37, 20.98], [1.25, 5.37, 21.0], [5.35, 1.14, 21.05], [2.62, 3.71, 21.84], [3.98, 7.96, 21.9], [1.31, 7.92, 22.11], [1.43, 15.16, 2.02], [4.09, 15.17, 2.13], [4.09, 12.5, 2.62], [1.47, 12.5, 2.63], [2.78, 16.82, 3.01], [0.08, 14.22, 3.64], [1.41, 10.0, 3.68], [4.14, 10.0, 3.71], [2.77, 11.7, 4.49], [1.41, 15.91, 4.57], [4.14, 15.92, 4.61], [1.43, 13.37, 5.3], [4.11, 13.37, 5.3], [0.09, 9.1, 5.42], [4.11, 10.8, 6.18], [1.45, 10.8, 6.18], [2.76, 15.04, 6.25], [0.08, 12.5, 6.97], [4.12, 16.74, 7.1], [1.42, 16.74, 7.1], [4.12, 14.16, 7.9], [1.4, 14.17, 7.9], [2.79, 9.89, 7.87], [1.46, 11.62, 8.64], [4.1, 11.63, 8.65], [0.04, 15.85, 8.76], [2.77, 13.28, 9.54], [1.43, 9.03, 9.57], [4.05, 9.05, 9.76], [0.18, 10.82, 10.26], [4.0, 15.03, 10.45], [1.38, 14.95, 10.45], [1.46, 12.48, 11.29], [3.99, 12.22, 11.35], [2.57, 16.6, 11.39], [1.28, 9.96, 12.05], [4.12, 9.96, 12.08], [5.31, 14.02, 12.2], [2.57, 11.86, 13.24], [3.92, 16.51, 13.37], [1.44, 16.41, 13.45], [5.31, 14.86, 14.24], [3.98, 10.39, 14.28], [1.3, 10.38, 14.39], [1.32, 13.05, 14.88], [3.92, 13.04, 14.89], [2.62, 8.76, 15.3], [5.38, 11.36, 15.87], [3.98, 15.53, 15.98], [1.27, 15.53, 16.01], [2.62, 13.81, 16.78], [4.02, 9.66, 16.84], [1.23, 9.64, 16.89], [3.99, 12.17, 17.58], [1.26, 12.16, 17.58], [5.29, 16.44, 17.71], [1.29, 14.73, 18.48], [3.94, 14.72, 18.49], [2.63, 10.49, 18.52], [5.31, 13.03, 19.27], [1.28, 8.79, 19.39], [3.97, 8.79, 19.4], [1.28, 11.36, 20.19], [3.99, 11.36, 20.19], [2.59, 15.61, 20.2], [3.94, 13.88, 20.97], [1.26, 13.88, 21.0], [5.35, 9.66, 21.05], [2.62, 12.22, 21.84], [3.98, 16.47, 21.88], [1.31, 16.43, 22.08], [2.63, 4.53, 14.2]], "top_of_the_easiest_route_A": [[2.83, 5.17, 0.98], [1.49, 0.48, 1.1], [3.96, 0.62, 1.16], [0.07, 2.16, 1.95], [5.24, 6.17, 22.59], [1.39, 1.93, 22.72], [4.0, 2.03, 22.74], [3.91, 4.52, 23.6], [1.41, 4.79, 23.68], [2.83, 0.36, 23.68], [4.14, 7.03, 24.36], [1.24, 7.05, 24.38], [0.13, 2.95, 24.47], [2.83, 13.69, 0.98], [1.49, 9.0, 1.1], [3.96, 9.14, 1.16], [0.07, 10.68, 1.95], [5.24, 14.68, 22.59], [1.39, 10.44, 22.72], [4.0, 10.54, 22.74], [3.91, 13.04, 23.6], [1.41, 13.3, 23.68], [2.83, 8.87, 23.68], [4.14, 15.54, 24.36], [1.24, 15.56, 24.38], [0.13, 11.46, 24.47], [1.45, 6.65, 2.03], [4.11, 6.65, 2.14], [4.11, 4.0, 2.62], [1.49, 4.0, 2.63], [2.81, 8.31, 3.02], [0.12, 5.73, 3.66], [1.44, 1.51, 3.69], [4.16, 1.5, 3.72], [2.81, 3.23, 4.49], [1.46, 7.41, 4.59], [4.2, 7.44, 4.62], [1.48, 4.89, 5.33], [4.17, 4.87, 5.33], [0.14, 0.61, 5.45], [4.17, 2.35, 6.18], [1.5, 2.33, 6.19], [2.86, 6.57, 6.28], [0.12, 4.02, 6.99], [4.2, 8.28, 7.16], [1.52, 8.28, 7.08], [4.21, 5.69, 7.96], [1.49, 5.66, 7.88], [2.87, 1.47, 7.87], [1.48, 3.15, 8.68], [4.21, 3.16, 8.75], [0.17, 7.38, 8.69], [2.82, 4.79, 9.55], [1.53, 0.62, 9.6], [4.27, 0.65, 9.6], [0.16, 2.35, 10.31], [4.07, 6.55, 10.46], [1.46, 6.46, 10.43], [1.53, 3.95, 11.31], [3.99, 3.53, 11.52], [2.64, 8.11, 11.39], [1.15, 1.41, 12.1], [4.94, 1.11, 12.54], [5.15, 5.44, 12.23], [2.49, 3.32, 13.31], [3.82, 8.01, 13.37], [1.23, 7.96, 13.34], [5.14, 6.28, 14.28], [3.88, 1.89, 14.35], [1.21, 1.87, 14.44], [1.23, 4.48, 14.97], [3.81, 4.48, 14.97], [2.54, 0.15, 15.22], [5.24, 2.81, 15.98], [3.84, 7.02, 15.98], [1.19, 7.0, 15.98], [2.53, 5.3, 16.82], [3.92, 1.07, 16.83], [1.21, 1.05, 16.9], [3.9, 3.65, 17.63], [1.23, 3.62, 17.64], [5.22, 7.89, 17.68], [1.22, 6.2, 18.5], [3.89, 6.18, 18.49], [2.6, 1.94, 18.54], [5.28, 4.5, 19.29], [1.22, 0.24, 19.37], [3.94, 0.25, 19.4], [1.24, 2.83, 20.19], [3.96, 2.81, 20.19], [2.56, 7.08, 20.2], [3.93, 5.37, 20.98], [1.23, 5.35, 20.99], [5.33, 1.12, 21.06], [2.6, 3.7, 21.83], [3.96, 7.94, 21.87], [1.3, 7.91, 22.09], [1.45, 15.17, 2.03], [4.11, 15.17, 2.14], [4.11, 12.52, 2.63], [1.49, 12.51, 2.64], [2.8, 16.83, 3.02], [0.12, 14.23, 3.64], [1.44, 10.02, 3.68], [4.17, 10.01, 3.73], [2.8, 11.72, 4.5], [1.44, 15.93, 4.59], [4.18, 15.96, 4.62], [1.47, 13.4, 5.33], [4.15, 13.39, 5.32], [0.15, 9.14, 5.42], [4.15, 10.84, 6.2], [1.5, 10.84, 6.21], [2.81, 15.08, 6.26], [0.14, 12.54, 7.02], [4.18, 16.78, 7.08], [1.49, 16.78, 7.14], [4.18, 14.21, 7.91], [1.47, 14.23, 7.95], [2.85, 9.98, 7.94], [1.5, 11.72, 8.73], [4.17, 11.72, 8.73], [0.15, 15.92, 8.85], [2.84, 13.41, 9.63], [1.49, 9.07, 9.58], [4.15, 9.1, 9.78], [0.22, 10.84, 10.36], [4.18, 15.18, 10.38], [1.61, 15.1, 10.66], [1.51, 12.58, 11.34], [4.01, 12.28, 11.42], [2.98, 16.98, 11.22], [1.71, 10.16, 11.92], [4.08, 10.02, 12.06], [5.34, 14.07, 12.19], [2.59, 11.86, 13.32], [3.87, 16.38, 13.41], [1.2, 16.39, 13.49], [5.27, 14.78, 14.26], [3.97, 10.34, 14.32], [1.08, 10.38, 14.28], [1.23, 13.0, 14.93], [3.88, 12.98, 14.96], [2.49, 8.74, 15.22], [5.26, 11.29, 16.0], [3.92, 15.51, 15.96], [1.17, 15.49, 15.97], [2.56, 13.82, 16.78], [3.89, 9.59, 16.83], [1.19, 9.61, 16.87], [3.9, 12.16, 17.62], [1.23, 12.15, 17.61], [5.24, 16.41, 17.69], [1.23, 14.72, 18.48], [3.89, 14.71, 18.49], [2.59, 10.46, 18.54], [5.26, 13.01, 19.3], [1.23, 8.76, 19.37], [3.94, 8.77, 19.39], [1.24, 11.35, 20.2], [3.95, 11.33, 20.2], [2.55, 15.6, 20.2], [3.92, 13.89, 20.98], [1.23, 13.87, 20.99], [5.33, 9.64, 21.05], [2.6, 12.22, 21.84], [3.95, 16.45, 21.87], [1.3, 16.43, 22.09], [7.58, 6.88, 12.5]]}, "run_times": ["search for forms and paths on the learned potential PET-MAD, 3 runs (169 atoms): 95 to 10,157 s each on 16 vCPUs (AMD EPYC, AMD EPYC 9755).", "r²SCAN relaxations of forms, paths and saddles in the DFT code, 74 runs (97 to 169 atoms): 67 to 10,544 s each on 8 vCPUs (AMD EPYC, AMD EPYC 9755, Intel Xeon).", "search for forms and paths on the learned potential PET-MAD, 35 runs (97 to 169 atoms): 2 to 2,674 s each on 8 vCPUs (AMD EPYC, AMD EPYC 9755, Intel Xeon).", "r²SCAN relaxations of forms, paths and saddles in the DFT code, 76 runs (169 atoms): 9 to 57 s each on one H100.", "force constants on the learned potential PET-MAD, from which DFT's optimiser starts, 16 runs (169 atoms): 44 to 100 s each on 8 vCPUs (AMD EPYC, AMD EPYC 9755, Intel Xeon).", "r²SCAN single point, with a search for lower electronic states, in the DFT code, 21 runs (168 to 169 atoms): 37 to 69 s each on one H100.", "r²SCAN single point, with a search for lower electronic states, in the DFT code (169 atoms): 1,004 s on 16 vCPUs (Intel Xeon 6975P-C).", "PBEsol stresses of the perfect crystal, for its lattice, in the DFT code (3 atoms): 6 s on 16 vCPUs (AMD EPYC).", "PBEsol single point, with a search for lower electronic states, in the DFT code, 6 runs (168 to 169 atoms): 23 to 36 s each on one H100.", "RPBE stresses of the perfect crystal, for its lattice, in the DFT code (3 atoms): 6 s on 16 vCPUs (AMD EPYC).", "RPBE single point, with a search for lower electronic states, in the DFT code, 6 runs (168 to 169 atoms): 24 to 33 s each on one H100.", "r²SCAN single point, with a search for lower electronic states, in the DFT code, 4 runs (96 to 97 atoms): 395 to 1,298 s each on 8 vCPUs (AMD EPYC, Intel Xeon).", "PBEsol single point, with a search for lower electronic states, in the DFT code, 3 runs (96 to 97 atoms): 288 to 506 s each on 8 vCPUs (AMD EPYC, Intel Xeon).", "RPBE single point, with a search for lower electronic states, in the DFT code, 3 runs (96 to 97 atoms): 302 to 872 s each on 8 vCPUs (AMD EPYC, AMD EPYC 9755, Intel Xeon)."]}